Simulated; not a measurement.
{"material": "amorphous As₁₇Si₁₃S₄₉Te₂₁", "family": "chalcogenide glasses", "design": {"Ge": 0, "As": 17, "Sb": 0, "Si": 13, "Ga": 0, "chalcogens": {"S": 70, "Te": 30}}, "nominal_atomic_percent": {"As": 17, "Si": 13, "S": 49.0, "Te": 21.0}, "method": "One small cell of this glass, which a learned potential quenched from the melt. r²SCAN-D3 in the DFT code relaxed the atoms without spin, in a cell whose volume the potential had set, and HSE06 was run on the result. A gap lies between a cell's highest filled and lowest empty levels at Γ. The gap without tail states leaves about four orbitals per hundred atoms out of each band. The formation energy is from the elements' crystals, with no correction. The quench is many orders of magnitude faster than any real melt's, and the glass has no hydrogen or pores, so a deposited film may be denser or lighter. This composition may crystallise or unmix when it is really melted. In tests r²SCAN-D3 lowered the potential's resting cells by 20 to 75 meV/atom, so the potential's structures are approximate.", "check_against_measurements": "None of these values has been checked against measurements.", "atoms_in_the_cell": {"As": 14, "S": 40, "Si": 11, "Te": 17}, "shows_crystalline_order": false, "formation_energy_ev_per_atom": -0.263, "r2scan_gap_ev": 0.625, "r2scan_gap_without_tail_states_ev": 1.652, "hse06_gap_ev": 0.863, "hse06_gap_without_tail_states_ev": 2.096, "relaxation": {"converged": true, "steps": 15, "energy_change_ev": -1.524, "largest_force_left_ev_per_angstrom": 0.043}, "structure_from_the_learned_potential": {"cubic_cell_side_angstrom": 13.571, "positions_angstrom": {"As": [[0.732, 9.027, 5.579], [13.22, 2.18, 0.727], [8.831, 1.534, 8.601], [2.992, 12.737, 8.271], [2.506, 6.962, 0.349], [9.961, 2.259, 12.323], [13.49, 0.39, 12.51], [8.037, 12.092, 6.636], [12.903, 6.32, 2.04], [8.702, 5.115, 4.814], [6.118, 4.867, 9.832], [0.506, 11.206, 10.424], [3.124, 8.597, 2.994], [5.58, 2.273, 0.743]], "S": [[8.746, 2.955, 4.093], [2.859, 2.369, 8.883], [1.972, 0.984, 11.785], [1.684, 10.887, 4.683], [5.726, 10.023, 0.112], [9.227, 11.82, 4.731], [5.393, 2.953, 10.895], [6.843, 5.55, 3.559], [2.344, 4.715, 11.311], [5.489, 2.256, 3.004], [0.938, 5.43, 8.403], [2.288, 3.714, 5.634], [4.104, 6.843, 1.961], [1.636, 8.839, 1.278], [8.876, 9.86, 1.873], [3.317, 12.514, 0.83], [12.614, 5.509, 5.746], [7.511, 3.498, 0.731], [13.403, 2.289, 7.15], [1.055, 1.304, 2.276], [6.918, 12.783, 1.325], [9.741, 13.327, 7.542], [2.591, 11.018, 11.307], [1.796, 7.385, 4.403], [0.77, 12.405, 8.516], [4.376, 5.501, 8.441], [9.012, 4.08, 11.321], [1.083, 5.287, 1.078], [11.427, 1.107, 1.651], [7.74, 4.774, 6.854], [4.039, 3.9, 0.479], [12.556, 13.079, 4.598], [6.237, 10.248, 3.701], [5.563, 6.093, 11.682], [9.004, 8.365, 5.029], [6.674, 0.174, 5.92], [13.298, 11.627, 1.784], [2.681, 0.22, 6.255], [12.394, 9.391, 4.385], [5.161, 13.071, 11.801]], "Si": [[13.321, 11.226, 3.87], [3.094, 12.844, 12.303], [5.3, 12.115, 0.131], [4.328, 4.403, 12.028], [2.675, 4.482, 9.21], [6.927, 10.688, 1.736], [0.488, 4.269, 6.663], [12.972, 0.007, 2.576], [1.958, 2.062, 6.96], [8.365, 10.015, 3.955], [7.144, 3.568, 2.841]], "Te": [[12.212, 2.121, 10.927], [8.794, 6.542, 8.177], [10.617, 4.555, 9.583], [12.163, 7.981, 8.427], [10.95, 10.444, 8.221], [8.67, 0.409, 10.982], [12.291, 4.322, 3.665], [3.745, 10.37, 7.256], [6.254, 1.269, 8.024], [12.281, 9.311, 13.236], [9.121, 9.916, 10.248], [11.603, 7.0, 11.861], [7.213, 8.695, 7.046], [0.996, 8.75, 9.546], [10.541, 11.238, 12.203], [10.956, 5.422, 0.492], [5.481, 9.508, 9.173]]}}, "structure_relaxed_by_dft": {"cubic_cell_side_angstrom": 13.571, "positions_angstrom": {"As": [[0.885, 8.609, 5.492], [12.803, 1.983, 0.738], [8.69, 1.553, 8.852], [2.771, 12.631, 8.464], [2.709, 6.854, 0.216], [10.273, 2.196, 12.14], [13.383, 0.279, 12.494], [8.004, 12.305, 6.656], [12.996, 6.588, 1.844], [8.968, 5.341, 4.89], [6.04, 4.748, 9.657], [0.185, 11.201, 10.539], [3.299, 8.457, 2.869], [5.677, 2.471, 0.802]], "S": [[8.721, 3.131, 4.226], [2.622, 2.233, 8.803], [1.943, 1.03, 12.14], [1.866, 10.569, 4.806], [5.877, 9.965, 0.269], [9.195, 11.912, 4.771], [5.298, 2.889, 10.787], [7.179, 5.901, 3.59], [2.238, 4.711, 11.068], [5.433, 2.705, 3.036], [0.899, 5.312, 8.095], [2.357, 3.471, 5.46], [4.15, 6.573, 1.947], [2.001, 8.841, 1.037], [9.045, 9.947, 2.085], [3.333, 12.361, 1.032], [12.677, 5.425, 5.475], [7.554, 3.733, 0.823], [13.333, 2.163, 6.829], [0.817, 1.363, 2.248], [6.869, 12.793, 1.48], [9.704, 0.074, 7.532], [2.289, 11.082, 11.452], [1.922, 7.146, 4.138], [0.574, 12.484, 8.606], [4.336, 5.261, 8.188], [9.376, 4.009, 11.121], [0.937, 5.455, 0.627], [11.237, 0.7, 1.799], [8.013, 4.953, 6.949], [3.878, 3.858, 0.296], [12.777, 12.879, 4.77], [6.304, 10.156, 3.824], [5.49, 6.029, 11.471], [9.045, 8.402, 5.335], [6.753, 0.418, 5.853], [13.515, 11.537, 1.92], [2.731, 13.557, 6.32], [12.479, 9.264, 4.476], [5.024, 12.921, 11.914]], "Si": [[13.521, 11.033, 3.987], [2.97, 12.805, 12.538], [5.3, 12.035, 0.268], [4.209, 4.371, 11.857], [2.6, 4.362, 9.005], [7.063, 10.678, 1.899], [0.508, 4.102, 6.346], [12.96, 13.44, 2.732], [1.906, 1.874, 6.828], [8.429, 9.992, 4.159], [7.219, 3.879, 2.944]], "Te": [[12.3, 1.679, 10.534], [8.971, 6.594, 8.441], [11.037, 4.684, 9.498], [12.086, 8.196, 8.249], [10.926, 10.699, 8.211], [8.393, 0.555, 11.317], [12.118, 4.573, 3.251], [3.396, 9.954, 7.943], [6.159, 1.109, 8.057], [12.27, 9.562, 12.912], [9.083, 10.326, 10.178], [11.633, 7.15, 11.681], [7.181, 8.756, 7.257], [0.932, 8.805, 9.522], [10.262, 11.52, 12.337], [10.805, 5.976, 0.481], [5.539, 9.669, 9.508]]}}, "run_times": ["a learned potential's quench at 0.5 K/ps in LAMMPS, 4 melts to a run, 4 runs (400 atoms): 6,224 to 6,265 s each on 4 vCPUs (AMD EPYC).", "a learned potential's quench of 6 small cells in LAMMPS (82 atoms): 247 s on 4 vCPUs (AMD EPYC).", "r²SCAN-D3 relaxation, 6 runs (80 to 82 atoms): 128 to 577 s each on 16 vCPUs (AMD EPYC, Intel Xeon).", "r²SCAN-D3 single point, 6 runs (80 to 82 atoms): 17 to 34 s each on 16 vCPUs (Intel Xeon).", "HSE06 single point, 6 runs (80 to 82 atoms): 209 to 306 s each on 16 vCPUs (Intel Xeon)."]}